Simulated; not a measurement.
{"series": "A film of polar (Pca2₁) Hf₀.₅Zr₀.₅O₂ (001), 8 cation planes thick, at the polar bulk's lattice, between Hf(0001) electrodes, polarised upwards, with one O moved from the film's outermost layer into the electrode", "what_changes": "the defect's depth, from the bottom", "about": "These values are gathered from the members' own records, and the series may have further members that aren't given here. A pair of members is compared in the methods that have both. The methods disagree on it if two put it in opposite orders, each by more than any stated margin, and it's otherwise too close to tell if one is within that margin. Signs are counted likewise. A percentage is null where the mean size is within the margin. Agreement between methods doesn't show that they're right.", "quantities": [{"quantity": "the energy to make the defect, in eV", "methods_and_checks": ["Each is a shorted, periodic stack at 0 K, relaxed in r²SCAN+rVV10 in VASP from one domain, with interfaces that the learned potential PET-MAD proposed. The other methods are single points on that structure. The electrodes are strained onto the film, by amounts and in cells that can differ between members. An alloy is one ordered arrangement. A stack with an electrode of pure Fe, Co or Ni has collinear spin, and any other has no spin, even if it's magnetic. A defect can trade electrons with the electrodes, and a charged one is then a sheet of charge, which can cost more than a dilute one would. Against measurements of which electrode takes more oxygen from Hf₀.₅Zr₀.₅O₂, three of four pairs are in the right order, which just misses our mark. TiN rightly comes before RuO₂, Mo and Pt, but W wrongly comes after Pt, by 0.3 eV (9%). Faces of nearly the same energy can have very different barriers, and the search can miss a lower one. Between HfO₂, Hf₀.₅Zr₀.₅O₂ and ZrO₂ on one electrode, beyond the usual shift between those films, 30% of the barriers differed by over 0.25 eV (14% of their mean), and the worst by 2.5 eV, which can reverse the change on switching. So such a difference may come from the face that was found, and not from the film or electrode."], "members": [{"member": "at the bottom face", "note": "There is one in 79 Å², and the emptied site is -1.5 Å above the bottom cation plane and the atom is -4.1 Å above the bottom cation plane.", "r²SCAN+rVV10": 0.18, "PBEsol": 0.05, "LDA": -0.07, "RPBE": 0.35}, {"member": "at the top face", "note": "There is one in 79 Å², and the emptied site is 18.1 Å above the bottom cation plane and the atom is 21.3 Å above the bottom cation plane.", "r²SCAN+rVV10": -0.46, "PBEsol": -0.55, "LDA": -0.72, "RPBE": -0.1}], "agreement": {"margin": 0.05, "all methods": {"on_each_member's_sign": {"agree": 1, "disagree": 1}, "on_each_pair's_order": {"agree": 1, "disagree": 0}}, "PBEsol against r²SCAN+rVV10": {"on_each_member's_sign": {"agree": 1, "disagree": 0, "too_close_to_tell": 1}, "on_each_pair's_order": {"agree": 1, "disagree": 0}, "mean_difference": -0.11, "mean_absolute_difference_as_percent_of_the_mean_size": 34.4, "mean_absolute_difference_in_changes_between_members_as_percent_of_their_mean_size": 6.2}, "LDA against r²SCAN+rVV10": {"on_each_member's_sign": {"agree": 1, "disagree": 1}, "on_each_pair's_order": {"agree": 1, "disagree": 0}, "mean_difference": -0.255, "mean_absolute_difference_as_percent_of_the_mean_size": 79.7, "mean_absolute_difference_in_changes_between_members_as_percent_of_their_mean_size": 1.6}, "RPBE against r²SCAN+rVV10": {"on_each_member's_sign": {"agree": 2, "disagree": 0}, "on_each_pair's_order": {"agree": 1, "disagree": 0}, "mean_difference": 0.265, "mean_absolute_difference_as_percent_of_the_mean_size": 82.8, "mean_absolute_difference_in_changes_between_members_as_percent_of_their_mean_size": 29.7}}}]}